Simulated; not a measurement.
{"series": "Defects on a site of La in hexagonal La2O3, at the charge -1", "what_changes": "the guest", "about": "These values are gathered from the members' own records, and the series may have further members that aren't given here. A pair of members is compared in the methods that have both. The methods disagree on it if two put it in opposite orders, each by more than any stated margin, and it's otherwise too close to tell if one is within that margin. Signs are counted likewise. A percentage is null where the mean size is within the margin. Agreement between methods doesn't show that they're right.", "quantities": [{"quantity": "the relaxation volume with the Fermi level tied to the valence band's edge, in Å³", "methods_and_checks": ["Plane-wave PAW DFT, from supercells' stresses, with each method on its own lattice. Against measurements, and as a share of their mean size, HSE06 missed the volumes of 12 dopants in Si, Ge, GaAs and diamond by 20% on average, the pressure shifts of 16 levels in Si, Ge, GaAs and InP by 19%, and the traceless dipoles of 6 defects in Si and diamond by 26%, with every clear sign right. Most of those levels' shifts are largely the band's own. No other host was checked, and so no oxide or nitride."], "members": [{"member": "Al on a site of La"}, {"member": "Co on a site of La", "DD-r²SCAN": -2.5, "r²SCAN": -3.1}, {"member": "Cr on a site of La", "DD-r²SCAN": -3.3, "r²SCAN": -3.8}, {"member": "Cu on a site of La", "HSE06": -3.0, "DD-r²SCAN": -4.6, "r²SCAN": -4.7}, {"member": "Ge on a site of La", "HSE06": 5.6, "DD-r²SCAN": 4.3, "r²SCAN": 4.0}, {"member": "Hf on a site of La", "HSE06": 5.7, "DD-r²SCAN": 3.0, "r²SCAN": 2.5}, {"member": "Mn on a site of La"}, {"member": "Ni on a site of La", "r²SCAN": -3.3}, {"member": "Sc on a site of La", "DD-r²SCAN": -3.7, "r²SCAN": -4.0}, {"member": "Si on a site of La", "HSE06": 5.9, "DD-r²SCAN": 4.2, "r²SCAN": 3.9}, {"member": "Sn on a site of La"}, {"member": "Sr on a site of La", "DD-r²SCAN": 1.7}, {"member": "Y on a site of La", "note": "With no defect this host traps an electron nearly as deeply in HSE06, so the charge -1 is mostly the host's own polaron.", "HSE06": -4.1, "DD-r²SCAN": -4.7, "r²SCAN": -5.0, "HSEsol": -4.8}, {"member": "Zn on a site of La"}, {"member": "Zr on a site of La"}]}]}